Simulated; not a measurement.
{"formula": "PdV2S5", "space_group": "C2/m", "property": "Bader charges", "method": {"name": "r²SCAN, with Bader's analysis of the density", "program": "our DFT code", "known_error": "In our tests on over 100 crystals, our DFT code's and VASP's mean charges of an element differed by 0.01 e in the median, and by about 0.3 e at most, in perchlorates, where our DFT code's match a calculation with all the electrons."}, "notes": ["Sites are numbered by element in the order of the structure's list, and are given only where an element's atoms differ by 0.05 e or more.", "A Bader charge is not an oxidation state: in a salt it's usually smaller, and in an alloy it also counts how the atoms share the space.", "Our own script averages the atoms' charges, and gives any maximum of the density on a bond between two like atoms of a non-metal or metalloid to those atoms.", "Electrons between the atoms, as in an electride, count as an atom's unless the density has a maximum there.", "The remaining notes are on the crystal's structure and ground state.", "Without a U, r²SCAN can turn an insulating sulfide or selenide with moments into a metal, as r²SCAN did GaV₄S₈ in our tests, though most such metals had no gap in HSE06 either.", "r²SCAN can give a metal moments that are too large, or that the real one lacks, and can choose the wrong order."], "caution": "The crystal's structure or ground state is in some doubt; see the notes after the results.", "structure": {"cell": {"a": 12.271, "b": 3.138, "c": 15.633, "beta": 110.76}, "sites": [["Pd", "2a", 0, 0, 0], ["Pd", "2c", 0, 0, 0.5], ["V", "4i", 0.1418, 0, 0.3761], ["V", "4i", 0.4334, 0, 0.8166], ["S", "4i", 0.0802, 0, 0.8855], ["S", "4i", 0.1686, 0, 0.1292], ["S", "4i", 0.2636, 0, 0.6862], ["S", "4i", 0.3508, 0, 0.5001], ["S", "4i", 0.5064, 0, 0.6961]], "relaxed_in": "r²SCAN", "starting_structure": "a guess, made by putting other elements into another crystal's structure, and relaxing or resizing it with learned potentials"}, "values": {"mean_charges_e": {"Pd": 0.34, "V": 1.52, "S": -0.68}, "charges_of_unlike_sites_e": {"S1": -0.61, "S2": -0.6, "S3": -0.75, "S4": -0.68, "S5": -0.75}, "mean_basin_volumes_Å3": {"Pd": 17.0, "V": 8.7, "S": 21.3}}, "ground_state": {"method": "r²SCAN", "program": "our DFT code", "energy_above_hull_meV_per_atom": 74, "magnetic_order": "antiferromagnetic", "kind_of_order_is_decided_in_this_method": false}, "notes_on_the_results": {"notes": ["The remaining notes are on the crystal's structure and ground state.", "The magnetic order is undecided, since the lowest states are too close to rank with confidence."]}, "run_times": {"this_property": ["Our DFT code, r²SCAN single point with Bader charges (32 atoms, 192 k-points, spin-polarised): 3.1 min on 16 vCPUs (Intel Xeon)."]}}